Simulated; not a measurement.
{"film": "amorphous In–Ga oxide (In:Ga = 1:5)", "defect": "one Cl in place of an O", "series": "Cl atoms in place of O in amorphous In–Ga oxide (In:Ga = 1:5), from site to site", "method": "Plane-wave PAW DFT in our DFT code, at the one k-point (¼, ¼, ¼) and at the film's own fixed lattice. r²SCAN found the structures, with the middle of a smooth cutoff at 330 eV in the searches and then at 540 eV. HSE06, DD-PBE0 and HISS are single points at those structures, at 510 eV. DD-PBE0 has 1/ε∞ = 0.298 of exact exchange, by the film's calculated ε∞, and HISS is a double range-separated hybrid. An even number of electrons was relaxed without spin, and then tested for a lower magnetic state in r²SCAN, but not in the hybrids. \"HSE06, relaxed\" is no single point, but has each structure converged again in HSE06. At each charge DFT relaxed starting structures about the site. Where a first round of those gave a form of the wanted sort, with an even number of electrons, a learned potential proposed more. The lowest form of that sort was taken, which needn't be the lowest in the cell. Where hops were searched, it then settled, step by step, into any lower minimum that it reaches with its charge kept, either over less than 0.2 eV or, if that minimum is no hop away, by a way no higher than its lowest hop. The film wasn't annealed about it. At +1 it's the ion Cl⁻ at the chosen O's site, or within 2.5 Å of it. At −1, r²SCAN searched for a form that traps two further electrons on metals, of which one lies within 4.2 Å of that site or of the ion. Where there is none, or the level (+1/−1) lies over the conduction edge, it's a shallow donor as far as this search shows, and any such trap is at most metastable. Its starts had the ion at or beside its site, so that form and level are for an ion that has had no time to diffuse away. Parting into a neutral vacancy and a distant ion is often lower, and is estimated apart, where both were calculated. That adds the vacancy's formation energy to that of the added ion that is its cell's lowest in r²SCAN, with no interaction or barrier. Charge 0 wasn't searched, since all three traps of one electron that we tested gave it to the band in a larger cell. A hop moves the defect by over 1.5 Å, or changes which anions are bonded to each other. It keeps its charge all the way, and in r²SCAN has a barrier back of at least 0.15 eV. Ways on which the charge leaves for a band weren't aimed at, and don't count. A move of under 2.5 Å counts only if the ion both loses a metal and gains one. Changing places with an O was hardly searched. A hop may only cross the void that it's in, and leaving that can take several times as much, so the lowest doesn't show how mobile it is. Its hops were aimed at places between the film's atoms. Most leave its own site vacant, though an O may move in. Those by way of a second vacancy, which may be far lower, weren't searched. A hop's barrier is r²SCAN's highest saddle over the start, with no zero-point energy or correction for images. Where it has several, those within 0.1 eV of that one were tested too, and some lower ones, as where its prefactor is large. Its rate adds the waiting time over any of them that lengthens the wait by a quarter or more in some method. An untested one may still be the slowest. A rate is along that one way, and counts no time in any minimum but the start. A hop's end may fall further. A single hop may be undone, so these aren't the activation energies of diffusion. Climbing-image nudged elastic bands (NEBs) ran towards the likeliest neighbouring minima. A saddle was sought at each hump, and any that converged was relaxed down both sides, until saddles, or NEBs with no hump, joined the two ends, or a few rounds had run. The lowest hops found are given, with each sort of end in turn. Rates are from harmonic transition-state theory with quantum modes and no thermal expansion, times Skodje and Truhlar's tunnelling factor for a parabolic barrier. A prefactor is one saddle's rate divided by exp(−barrier/kT), so it includes the zero-point energy, which the barrier leaves out. Every method's rate has r²SCAN's prefactor, in which any other mode within 15 cm⁻¹ of zero counts as 15. The modes are the whole cell's, at the lower cutoff. Structures and charges are r²SCAN's. A way that was still unjoined after a few rounds of NEBs was dropped, unless those put it under every joined hop, in which case more were run. In, Ga and Zn count as bonded to O, F or N within 2.65, 2.35 and 2.5 Å, and to Cl within 0.35 more. Two anions are bonded within 2.1 Å, or 2.3 with Cl. A metal's count of O leaves out an added O₂. Its bond to O is broken or made if it passes that length by 0.15 Å on both sides.", "film's_making": "The film is modelled by 8 cubic, periodic and stoichiometric cells of 180 atoms, with no surface and no hydrogen of their own. A learned potential cooled each from a melt, at 10 K/ps from 1,900 to 700 K, at no pressure. r²SCAN relaxed the cells to zero pressure, though a cube keeps a shear stress of about 1 GPa, and aged them: it put a vacancy (neutral, and +2) or a proton at each O, or a hydride beside each metal atom, relaxed, undid that and relaxed again, and kept any form that was over 0.04 eV lower with no O–O or metal–metal bond. A wider search can still find lower ones. A sputtered or ALD film isn't made so, and its structure may differ.", "known_errors": "At 14 sites of seven such defects in two compositions, r²SCAN's search was repeated with about twice the starts and paths. Two, of F and Cl in an O's place, found lower starts and hadn't ended. Of the others' 14 lowest barriers, eight stayed within 0.05 eV, and six fell, by 3 to 23%, so a lower hop is often missed. Converged again in cells four times as large, in r²SCAN at the lower cutoff, 13 barriers moved by 0.06 eV (root mean square; 4% of their mean), and one of them by about 20%. Another, which moves 26 atoms, didn't converge there. At the same structures, 94 r²SCAN barriers, none of them O₂'s, differed in VASP by 0.05 eV (root mean square; 4% of their mean), and the oxide ion's by 9%. Against the RPA at the same structures, 131 barriers of F, Cl, N₂ and the oxide ion differed by 8% in r²SCAN, 4% in HSE06, 5% in DD-PBE0 and 14% in HISS (root mean squares, over their mean of 1.3 eV). These defects' prefactors weren't tested, and nor was the harmonic approximation.", "lab_check": "We know of no measured barrier or rate that is surely this defect's, so these values are unchecked.", "cell": {"atoms": "In12 Ga60 O108", "side_Å": 12.98, "film's_density_g/cm³": 5.5}, "site": "cell 8, site 99 (InGa2), an O that was chosen at random, apart from its cell's others", "charges": [{"charge": "+1", "start": {"it_is": "a chloride ion", "its_anions": [{"atom": "Cl", "its_metals_(and_how_many_O_each_has)": "Ga at 2.48 Å (4 O), In at 2.51 Å (4 O)", "Bader_charge_e": -0.65}]}, "search": "18 relaxations at neighbouring places, 17 NEBs and 14 saddles, some of which may be the same", "hops": [{"hop": "Cl moves to another place", "its_move_Å": 1.61, "its_metals": {"kept": "none", "lost": "InGa", "gained": "Ga"}, "from_its_site_at_the_start_and_the_end_Å": [0.5, 1.8], "an_O_ends_within_1_Å_of_where_it_was": false, "saddles_on_the_way": 6, "at_the_highest": "a rearrangement on the way", "film's_change": {"furthest_move": "O by 1.87 Å", "move_over_0.5_Å": "12 O, 1 Cl and 6 Ga", "bonds_broken": "1 In–O and 9 Ga–O", "bonds_made": "3 In–O and 11 Ga–O"}, "saddle": {"its_unstable_mode_moves_most": "O", "its_anions": [{"atom": "Cl", "its_metals_(and_how_many_O_each_has)": "Ga at 2.30 Å (4 O)", "Bader_charge_e": -0.65}], "moving_O's_metals": "Ga at 1.89 Å (4 O), Ga at 2.14 Å (5 O), In at 2.18 Å (6 O), Ga at 2.31 Å (4 O)", "atoms_within_3.5_Å_of_the_moving_O_xyz": "O 0.00 0.00 0.00; Ga -0.18 1.75 -0.68; Ga 1.94 -0.79 -0.45; In 0.57 0.62 2.01; Ga -1.60 -1.66 -0.10; O 1.12 -0.86 -2.25; O 0.49 2.48 0.90; O 1.93 -1.31 1.43; O -0.13 -2.80 0.11; Cl -2.87 0.20 -0.57; O 1.07 1.92 -2.06; O -0.26 -0.95 3.00; O -1.34 1.05 -2.98; O 3.42 0.45 -0.40; Ga 0.55 0.55 -3.38", "imaginary_wavenumber_cm⁻¹": 89}, "end": {"it_is": "a chloride ion", "its_anions": [{"atom": "Cl", "its_metals_(and_how_many_O_each_has)": "Ga at 2.15 Å (3 O)", "Bader_charge_e": -0.62}]}, "end_over_the_start_eV": {"r²SCAN": 1.09, "HSE06": 1.02, "DD-PBE0": 0.97, "HISS": 0.98, "HSE06, relaxed": 1.02}, "barrier_eV": {"r²SCAN": 1.34, "HSE06": 1.34, "DD-PBE0": 1.34, "HISS": 1.48, "HSE06, relaxed": 1.34}, "barrier's_range_across_methods": {"eV": 0.14, "percent_of_their_mean": 10}, "zero-point_change_eV": 0.0, "rates": {"100 °C": {"prefactor_THz": 1.3, "log10_of_the_rate_per_second": {"r²SCAN": -6.1, "HSE06": -5.9, "DD-PBE0": -6.0, "HISS": -7.9, "HSE06, relaxed": -6.0}, "range_in_decades": 1.9}, "250 °C": {"prefactor_THz": 1.3, "log10_of_the_rate_per_second": {"r²SCAN": -0.9, "HSE06": -0.8, "DD-PBE0": -0.8, "HISS": -2.1, "HSE06, relaxed": -0.8}, "range_in_decades": 1.4}, "400 °C": {"prefactor_THz": 1.3, "log10_of_the_rate_per_second": {"r²SCAN": 2.0, "HSE06": 2.1, "DD-PBE0": 2.1, "HISS": 1.0, "HSE06, relaxed": 2.1}, "range_in_decades": 1.1}}, "notes": ["Much of the cell rearranges on the way, so its barrier and prefactor may depend strongly on the cell's size."]}], "barriers_of_the_other_hops_that_were_found,_in_r²SCAN_at_the_lower_cutoff_eV": [1.75, 2.67, 2.68, 3.58], "notes": ["r²SCAN's search also met a minimum 0.60 eV under the start, with the defect 3.0 Å away and 10 of the atoms moved by over 0.5 Å."]}], "note_on_the_runs": "A run of rough relaxations has up to four, with the time of all and the steps of the longest.", "run_times": ["rough r²SCAN relaxations of a search, in our DFT code, 5 runs (180 atoms): 399 to 1,065 s each on 4 vCPUs (AMD EPYC, AMD EPYC 9755).", "rough r²SCAN bands, with their saddles and descents, in our DFT code, 17 runs (180 atoms): 245 to 7,098 s each on 4 vCPUs (AMD EPYC, AMD EPYC 9755, Intel Xeon).", "r²SCAN saddle search and single point, in our DFT code (180 atoms): 747 s on 8 vCPUs (Intel Xeon).", "single points in HSE06, DD-PBE0, HISS, with the search for lower states, in our DFT code, 2 runs (180 atoms): 40 to 43 s each on one H100.", "HSE06 saddle search and single point, in our DFT code (180 atoms): 29 s on one H100.", "r²SCAN relaxation and single point, in our DFT code (180 atoms): 792 s on 8 vCPUs (Intel Xeon).", "HSE06 relaxation and single point, in our DFT code (180 atoms): 22 s on one H100.", "the whole cell's rough r²SCAN force constants, by finite differences, in our DFT code, 2 runs (180 atoms): 181 to 185 s each on one H100."]}